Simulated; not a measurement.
{"series": "Paramagnetic pairs with Mg on a site of Al in α-Al₂O₃, at the charge 0", "what_changes": "its partner (a small v is a vacancy)", "about": "These values are gathered from the members' own records, and the series may have further members that aren't given here. A pair of members is compared in the methods that have both. The methods disagree on it if two put it in opposite orders, each by more than any stated margin, and it's otherwise too close to tell if one is within that margin. Signs are counted likewise. A percentage is null where the mean size is within the margin. Agreement between methods doesn't show that they're right.", "quantities": [{"quantity": "the principal hyperfine coupling of ²⁷Al, for the shell and along the axis where it's largest in HSE06, in MHz", "methods_and_checks": ["These are calculated by DFT in VASP, in HSE06, a dielectric-dependent PBE0, r²SCAN and PBEsol, all at HSE06's static structure, with no spin–orbit coupling. Even in the hybrids, a small isotropic part can be off by tens of per cent or more for that reason, as each record's tests on radicals show. Each cell has one k-point. For the same spin density a coupling goes as 1/S. Against measured couplings, HSE06's median error in size was 7% for nuclei other than transition-metal guests' own, which passed our check, and 39% for those, which missed it: d³ and d⁵ ions were too small, and the d⁷ and d⁸ ions of Co, Ni and Cu too large."], "members": [{"member": "C_O, S = 1/2", "HSE06": 63.3, "DD-PBE0": 63.6, "r²SCAN": 58.9, "PBEsol": 64.9}, {"member": "Ga_Al, S = 1/2", "HSE06": -26.2, "DD-PBE0": -27.3, "r²SCAN": -22.4, "PBEsol": -17.2}, {"member": "La_Al, S = 1/2", "HSE06": -15.4, "DD-PBE0": -16.5, "r²SCAN": -13.6, "PBEsol": -12.9}, {"member": "Mg_Al, S = 1", "HSE06": -12.9, "DD-PBE0": -13.4, "r²SCAN": -11.3, "PBEsol": -9.12}, {"member": "N_O, S = 1", "HSE06": -21.4, "DD-PBE0": -21.8, "r²SCAN": -23.5, "PBEsol": -20.3}, {"member": "Y_Al, S = 1/2", "HSE06": -17.1, "DD-PBE0": -18.1, "r²SCAN": -15.7, "PBEsol": -13.4}, {"member": "Zn_Al, S = 1", "HSE06": -13.6, "DD-PBE0": -14.3, "r²SCAN": -11.4, "PBEsol": -9.21}, {"member": "v_O, S = 1/2", "HSE06": 230.0, "DD-PBE0": 227.0, "r²SCAN": 235.0, "PBEsol": 238.0}], "agreement": {"margin": 1.0, "all methods": {"on_each_member's_sign": {"agree": 8, "disagree": 0}, "on_each_pair's_order": {"agree": 25, "disagree": 1, "too_close_to_tell": 2}}, "DD-PBE0 against HSE06": {"on_each_member's_sign": {"agree": 8, "disagree": 0}, "on_each_pair's_order": {"agree": 27, "disagree": 0, "too_close_to_tell": 1}, "mean_difference": -0.938, "mean_absolute_difference_as_percent_of_the_mean_size": 2.0, "mean_absolute_difference_in_changes_between_members_as_percent_of_their_mean_size": 1.3}, "r²SCAN against HSE06": {"on_each_member's_sign": {"agree": 8, "disagree": 0}, "on_each_pair's_order": {"agree": 26, "disagree": 1, "too_close_to_tell": 1}, "mean_difference": 1.16, "mean_absolute_difference_as_percent_of_the_mean_size": 5.6, "mean_absolute_difference_in_changes_between_members_as_percent_of_their_mean_size": 4.4}, "PBEsol against HSE06": {"on_each_member's_sign": {"agree": 8, "disagree": 0}, "on_each_pair's_order": {"agree": 25, "disagree": 1, "too_close_to_tell": 2}, "mean_difference": 4.26, "mean_absolute_difference_as_percent_of_the_mean_size": 8.5, "mean_absolute_difference_in_changes_between_members_as_percent_of_their_mean_size": 4.2}}}, {"quantity": "the principal hyperfine coupling of ¹⁷O, for the shell and along the axis where it's largest in HSE06, in MHz", "methods_and_checks": ["These are calculated by DFT in VASP, in HSE06, a dielectric-dependent PBE0, r²SCAN and PBEsol, all at HSE06's static structure, with no spin–orbit coupling. Even in the hybrids, a small isotropic part can be off by tens of per cent or more for that reason, as each record's tests on radicals show. Each cell has one k-point. For the same spin density a coupling goes as 1/S. Against measured couplings, HSE06's median error in size was 7% for nuclei other than transition-metal guests' own, which passed our check, and 39% for those, which missed it: d³ and d⁵ ions were too small, and the d⁷ and d⁸ ions of Co, Ni and Cu too large."], "members": [{"member": "C_O, S = 1/2", "HSE06": -46.8, "DD-PBE0": -47.3, "r²SCAN": -51.1, "PBEsol": -45.1}, {"member": "Ga_Al, S = 1/2", "HSE06": -266.0, "DD-PBE0": -286.0, "r²SCAN": -265.0, "PBEsol": -170.0}, {"member": "La_Al, S = 1/2", "HSE06": -223.0, "DD-PBE0": -237.0, "r²SCAN": -222.0, "PBEsol": -162.0}, {"member": "Mg_Al, S = 1", "HSE06": -134.0, "DD-PBE0": -144.0, "r²SCAN": -133.0, "PBEsol": -85.5}, {"member": "N_O, S = 1", "HSE06": -16.2, "DD-PBE0": -15.8, "r²SCAN": -18.7, "PBEsol": -17.2}, {"member": "Y_Al, S = 1/2", "HSE06": -248.0, "DD-PBE0": -266.0, "r²SCAN": -251.0, "PBEsol": -173.0}, {"member": "Zn_Al, S = 1", "HSE06": -125.0, "DD-PBE0": -136.0, "r²SCAN": -120.0, "PBEsol": -80.1}, {"member": "v_O, S = 1/2", "HSE06": -47.7, "DD-PBE0": -48.3, "r²SCAN": -50.7, "PBEsol": -45.3}], "agreement": {"margin": 1.0, "all methods": {"on_each_member's_sign": {"agree": 8, "disagree": 0}, "on_each_pair's_order": {"agree": 26, "disagree": 1, "too_close_to_tell": 1}}, "DD-PBE0 against HSE06": {"on_each_member's_sign": {"agree": 8, "disagree": 0}, "on_each_pair's_order": {"agree": 27, "disagree": 0, "too_close_to_tell": 1}, "mean_difference": -9.21, "mean_absolute_difference_as_percent_of_the_mean_size": 6.7, "mean_absolute_difference_in_changes_between_members_as_percent_of_their_mean_size": 8.3}, "r²SCAN against HSE06": {"on_each_member's_sign": {"agree": 8, "disagree": 0}, "on_each_pair's_order": {"agree": 27, "disagree": 0, "too_close_to_tell": 1}, "mean_difference": -0.6, "mean_absolute_difference_as_percent_of_the_mean_size": 1.9, "mean_absolute_difference_in_changes_between_members_as_percent_of_their_mean_size": 3.1}, "PBEsol against HSE06": {"on_each_member's_sign": {"agree": 8, "disagree": 0}, "on_each_pair's_order": {"agree": 26, "disagree": 1, "too_close_to_tell": 1}, "mean_difference": 41.1, "mean_absolute_difference_as_percent_of_the_mean_size": 29.9, "mean_absolute_difference_in_changes_between_members_as_percent_of_their_mean_size": 37.2}}}]}